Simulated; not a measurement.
{"material": "C2/m Al₂O₃(100) on Imma Zn₂SnO₄(011) [spinel (111)]", "family": "junctions of semiconductors and insulators", "design": {"substrate": "Zn2SnO4", "film": "Al2O3 C2/m", "fit": 1}, "method": "One abrupt interface between two stoichiometric slabs in vacuum, at 0 K, with the film strained to the substrate. Indices are on the axes of each space group's standard setting. Each crystal was relaxed beforehand in r²SCAN+rVV10 in VASP. The learned potential PET-MAD ranked its faces and endings, and with D3 chose the arrangement, and but for magnetic metals and some other magnets set the film's thinning and inner displacements and each slab's far face, which DFT holds as they are. r²SCAN+rVV10 in our DFT code (PAW, 480 eV, dipole correction) relaxed up to 6 Å on each side of the interface, and the same atoms of each slab alone, for up to three pairs of endings. The values are those of the pair whose joined cell has the lowest energy in that DFT, once their unlike far faces are allowed for. The joined cells have the same atoms, and what one far face costs more than another is taken from single points of the same method, on slabs as wide as one repeat of the ending, which have those far faces, as the potential relaxed them, under the same top. Band edges are those of the unstrained bulk crystals in HSE06, plus any spin–orbit shift, lined up by the atoms' potentials in each slab's middle, and followed to the interface along any field there. The spin–orbit shifts of Zn₂SnO₄ are from r²SCAN in VASP.", "check_against_measurements": {"summary": "The valence offsets were compared with published measurements on 103 pairs, whatever face was measured, and the conduction offsets on 40, many of them derived from measured gaps. They were 0.91 and 0.93 eV off (root mean square). Half of the valence offsets were within 0.38 eV, but 19 missed by over 1 eV, and the worst by 3.9 eV. Sorted afterwards, those with a face that is said to be made neutral by a partly filled plane, or with a warning of a field, did no better than predicting no change, and those with a gap of over 6 eV were about 1.2 eV off. The work and the dipole are unchecked. About a fifth of the library was added after this comparison: most of its magnets, ordered alloys and semimetals, every crystal of over 24 atoms, and those with Pr, Nd or a noble gas.", "properties": {"valence offset": {"bar": "missed, with a mean error in a change of 0.92 eV, against a bar of 0.35 and 1.76 for predicting no change", "least_change_taken_as_resolved": "0.95 eV"}, "conduction offset": {"bar": "missed, with a mean error in a change of 0.70 eV, against a bar of 0.35 and 1.42 for predicting no change", "least_change_taken_as_resolved": "0.95 eV"}}}, "known_limit": "Our DFT code often warns that a k-mesh, which is shifted off Γ, lacks the crystal's symmetry. For 107 bulk crystals with that warning, the HSE06 gaps were within 0.1 eV of VASP's. Its effect on the slabs is untested.", "warnings": ["Zn₂SnO₄ is a small ordered cell, which stands for a crystal whose mixed atoms are usually disordered. Its gap and band edges may differ from a random one's by a few tenths of an eV.", "Nothing tests how far the two crystals would react in time, or whether this interface could be grown. Other faces, endings or oxygen contents can give very different values."], "caution": "Some of these results are doubtful; see the notes after them.", "substrate": {"formula": "Zn2SnO4", "space_group": "Imma", "lattice_lengths_A": [5.984, 6.236, 8.66], "face": "(011)", "cells_in_the_ending": 2, "outer_planes_before_relaxing": "O₄, Zn₄Sn₂ at 1.3 Å, O₈ at 2.5 Å", "on_the_relaxed_bare_face": "each element's outermost atom lies at a depth of 0.0 Å for O, 0.5 Å for Sn and 0.6 Å for Zn", "hse06_gap_eV": 2.82, "r2scan_rvv10_gap_without_spin_orbit_coupling_eV": 1.53, "spin_orbit_coupling_included": true, "bare_ionisation_energy_eV": 7.25, "bare_electron_affinity_eV": 4.44}, "film": {"formula": "Al2O3", "space_group": "C2/m", "lattice_lengths_A": [11.754, 2.903, 5.61], "face": "(100)", "cells_in_the_ending": 1, "outer_planes_before_relaxing": "AlO₂, Al at 0.9 Å, O₂ at 2.0 Å", "on_the_relaxed_bare_face": "each element's outermost atom lies at a depth of 0.0 Å for O and 0.2 Å for Al", "note": "The lattice lengths are the unstrained crystal's, and the bare levels the strained film's.", "hse06_gap_eV": 6.64, "r2scan_rvv10_gap_without_spin_orbit_coupling_eV": 5.57, "spin_orbit_coupling_included": false, "bare_ionisation_energy_eV": 7.89, "bare_electron_affinity_eV": 1.25}, "fit": "4 cells of Al₂O₃(100) on 2 of Zn₂SnO₄(011), with [010] along [100], in 63.9 Å² and 300 atoms; the film is strained by +3.1% and −4.9% in the plane and +1.4% along its normal", "values": {"valence_offset_eV": -0.22, "conduction_offset_eV": 3.6, "work_of_separation_J_per_m2": 1.47, "shortest_distance_across_A": 1.87, "interface_dipole_eV": 0.41, "alignment": "straddling (type I), with the lower conduction edge in Zn₂SnO₄ and the higher valence edge in Zn₂SnO₄"}, "standard_errors": {}, "definitions": {"valence_offset_eV": "The film's valence edge less the substrate's.", "conduction_offset_eV": "The film's conduction edge less the substrate's.", "work_of_separation_J_per_m2": "The energy to part the interface into two relaxed slabs, with the film still strained.", "shortest_distance_across_A": "The shortest distance between an atom of the substrate and one of the film.", "interface_dipole_eV": "How far joining raises the film's levels against the substrate's, from where a common vacuum level puts them."}, "search": ["the learned potential PET-MAD, with D3's dispersion, relaxed 48 placings of 3 pairs of endings, and has a work of separation of 1.49 J/m² for this one", "Zn₂SnO₄(011) is made neutral by a partly filled outer plane, and ends, before relaxing and in 2 cells of its face, in O₄, Zn₄Sn₂ at 1.3 Å, O₈ at 2.5 Å", "Al₂O₃ ends, before relaxing and in one cell of its face, in AlO₂, Al at 0.9 Å, O₂ at 2.0 Å", "Zn₂SnO₄'s indices are on its ordered cell's axes, and its (011) is the (111) face of its parent spinel"], "other_endings": ["in the same DFT with Zn₂SnO₄ ending in O₄, Zn₂ at 0.7 Å, Sn₂ at 1.3 Å, Zn₂ at 1.8 Å, which ranks 0.21 J/m² behind: valence offset +0.06 eV, conduction offset +3.88 eV, dipole −0.09 eV and work of separation 1.48 J/m², with a bare ionisation energy of 8.04 eV for Zn₂SnO₄ and Al–O nearest across (its joined cell's furthest atom, of O, moved 0.76 Å)", "in the same DFT with Zn₂SnO₄ ending in O₄, Zn₂ at 0.7 Å, Sn₂ at 1.3 Å, Zn₂ at 1.8 Å, which ranks 0.60 J/m² behind: valence offset +0.52 eV, conduction offset +4.34 eV, dipole +0.43 eV and work of separation 1.02 J/m², with a bare ionisation energy of 7.98 eV for Zn₂SnO₄ and Al–O nearest across (its joined cell's furthest atom, of O, moved 1.64 Å; less sure, for a rearranged joined cell and a rearranged bare slab)"], "bonding": "shortest distance across 1.87 Å (Al–O, the film's atom first); contacts within 1.17 times their covalent radii and 0.7 Å of both atoms' shortest: Al–O 6.3 per nm² at 1.87–1.88 Å, O–Sn 3.1 per nm² at 2.22 Å", "structure": {"cell_A": [[5.984, 0.0, 0.0], [0.0, 10.671, 0.0], [0.0, 0.0, 61.44]], "symbols": "O O O O Zn Zn Sn Sn Zn Zn O O O O O O O O Zn Zn Sn Zn Zn Sn O O O O O O O O Zn Zn Sn Sn Zn Zn O O O O O O O O Zn Zn Sn Zn Zn Sn O O O O O O O O Zn Zn Sn Sn Zn Zn O O O O O O O O Zn Zn Sn Zn Zn Sn O O O O O O O O Zn Zn Sn Sn Zn Zn O O O O O O O O Zn Zn Sn Zn Zn Sn O O O O O O O O Zn Zn Sn Sn Zn Zn O O O O O O O O Zn Zn Sn Zn Zn Sn O O O O O O Al Al O O Al Al O O O O Al Al O O Al Al O O O O Al Al O O Al Al O O O O Al Al O O Al Al O O O O Al Al O O Al Al O O O O Al Al O O Al Al O O O O Al Al O O Al Al O O O O Al Al O O Al Al O O O O Al Al O O Al Al O O O O Al Al O O Al Al O O O O Al Al O O Al Al O O O O Al Al O O Al Al O O O O Al Al O O Al Al O O O O Al Al O O Al Al O O O O Al Al O O Al Al O O O O Al Al O O Al Al O O", "substrate_atoms": 140, "positions_from_the_learned_potential_A": [[1.85, 7.16, 6.73], [4.77, 8.3, 6.73], [4.21, 2.97, 6.73], [1.14, 1.83, 6.73], [0.17, 7.32, 7.42], [2.83, 1.99, 7.43], [3.13, 8.19, 7.75], [5.84, 2.86, 7.75], [2.96, 4.97, 8.72], [0.03, 10.3, 8.72], [1.29, 4.01, 8.96], [4.59, 4.04, 9.19], [4.39, 9.37, 9.19], [1.7, 9.34, 8.96], [3.1, 6.8, 9.26], [5.86, 1.47, 9.26], [0.05, 6.74, 9.34], [2.93, 1.4, 9.34], [4.52, 7.66, 10.45], [1.56, 7.6, 10.42], [0.0, 4.97, 10.34], [1.43, 2.26, 10.42], [4.45, 2.32, 10.45], [2.99, 10.3, 10.34], [0.02, 3.26, 11.5], [2.97, 8.6, 11.5], [2.96, 3.04, 11.67], [0.03, 8.38, 11.67], [4.6, 5.86, 11.67], [1.41, 5.85, 11.64], [1.58, 0.52, 11.64], [4.38, 0.53, 11.67], [2.99, 4.86, 12.37], [0.0, 10.2, 12.37], [0.0, 6.77, 12.93], [2.99, 1.43, 12.93], [0.0, 3.33, 13.48], [2.99, 8.67, 13.48], [4.39, 2.34, 14.19], [1.59, 2.34, 14.19], [1.4, 7.67, 14.19], [4.59, 7.67, 14.19], [0.0, 5.17, 14.2], [2.99, 10.51, 14.2], [2.99, 4.97, 14.35], [0.0, 10.3, 14.35], [1.5, 5.92, 15.46], [4.49, 5.92, 15.46], [2.99, 3.25, 15.46], [4.49, 0.58, 15.46], [1.5, 0.58, 15.46], [0.0, 8.59, 15.46], [2.99, 1.54, 16.56], [0.0, 6.87, 16.56], [0.0, 1.33, 16.71], [2.99, 6.67, 16.71], [1.59, 4.17, 16.72], [4.39, 4.17, 16.72], [4.59, 9.5, 16.72], [1.4, 9.5, 16.72], [0.0, 3.17, 17.43], [2.99, 8.51, 17.43], [2.99, 5.07, 17.99], [0.0, 10.41, 17.99], [2.99, 1.64, 18.54], [0.0, 6.98, 18.54], [1.4, 0.65, 19.25], [4.59, 0.65, 19.25], [4.39, 5.98, 19.25], [1.59, 5.98, 19.25], [2.99, 3.48, 19.26], [0.0, 8.82, 19.26], [0.0, 3.28, 19.41], [2.99, 8.61, 19.41], [4.49, 4.23, 20.52], [1.5, 4.23, 20.52], [0.0, 1.56, 20.52], [1.5, 9.56, 20.52], [4.49, 9.56, 20.52], [2.99, 6.9, 20.52], [0.0, 10.52, 21.62], [2.99, 5.18, 21.62], [2.99, 10.31, 21.77], [0.0, 4.98, 21.77], [4.59, 2.48, 21.78], [1.4, 2.48, 21.78], [1.59, 7.81, 21.78], [4.39, 7.81, 21.78], [2.99, 1.48, 22.5], [0.0, 6.82, 22.5], [0.0, 3.38, 23.05], [2.99, 8.72, 23.05], [0.0, 10.62, 23.6], [2.99, 5.29, 23.6], [4.39, 9.63, 24.31], [1.59, 9.63, 24.31], [1.4, 4.29, 24.31], [4.59, 4.29, 24.31], [0.0, 1.79, 24.32], [2.99, 7.13, 24.32], [2.99, 1.58, 24.47], [0.0, 6.92, 24.47], [1.5, 2.54, 25.58], [4.49, 2.54, 25.58], [2.99, 10.54, 25.58], [4.49, 7.87, 25.58], [1.5, 7.87, 25.58], [0.0, 5.21, 25.58], [2.99, 8.82, 26.63], [5.98, 3.49, 26.63], [5.96, 8.56, 26.8], [2.97, 3.23, 26.8], [1.62, 0.74, 26.86], [4.37, 0.79, 26.88], [4.62, 6.08, 26.86], [1.38, 6.13, 26.88], [5.98, 10.42, 27.15], [2.99, 5.09, 27.15], [2.97, 1.71, 28.26], [5.97, 7.05, 28.26], [3.03, 9.02, 28.59], [0.04, 3.68, 28.59], [1.3, 8.27, 29.24], [4.35, 7.76, 29.17], [4.29, 2.93, 29.24], [1.36, 2.43, 29.17], [3.16, 0.09, 29.51], [0.17, 5.42, 29.51], [5.95, 10.38, 30.85], [2.95, 5.05, 30.85], [4.14, 0.42, 31.23], [0.93, 1.4, 30.7], [0.82, 8.68, 31.15], [1.14, 5.75, 31.23], [3.92, 6.74, 30.7], [3.81, 3.35, 31.15], [5.57, 7.19, 31.64], [2.58, 1.85, 31.64], [2.37, 7.51, 31.63], [5.36, 2.18, 31.63], [2.48, 2.16, 54.71], [2.48, 9.85, 54.69], [0.98, 8.67, 54.47], [2.48, 0.68, 53.78], [0.98, 0.7, 52.8], [0.98, 8.65, 52.65], [2.48, 8.68, 51.73], [0.98, 0.6, 50.9], [2.48, 10.16, 50.86], [2.48, 1.92, 50.71], [0.98, 0.78, 48.97], [3.97, 3.22, 48.8], [2.48, 2.11, 48.81], [0.98, 10.04, 47.92], [2.48, 10.07, 46.97], [2.48, 1.96, 46.93], [0.98, 2.0, 45.99], [2.48, 9.93, 45.1], [0.98, 8.82, 45.11], [3.97, 0.58, 44.93], [2.48, 10.1, 43.19], [2.48, 1.86, 43.01], [0.98, 0.76, 43.02], [2.48, 8.68, 42.13], [0.98, 8.72, 41.19], [0.98, 0.61, 41.15], [2.48, 0.64, 40.21], [0.98, 3.23, 39.32], [2.48, 2.12, 39.33], [2.48, 9.9, 39.15], [0.98, 8.77, 37.41], [3.97, 0.55, 37.27], [2.48, 10.11, 37.25], [0.98, 2.03, 36.32], [2.5, 2.03, 35.4], [2.48, 9.99, 35.37], [3.99, 10.0, 34.44], [2.42, 1.98, 33.51], [4.02, 0.76, 33.43], [3.92, 3.3, 33.37], [2.48, 7.5, 54.71], [2.48, 4.51, 54.69], [0.98, 3.33, 54.47], [2.48, 6.01, 53.78], [0.98, 6.03, 52.8], [0.98, 3.32, 52.65], [2.48, 3.34, 51.73], [0.98, 5.93, 50.9], [2.48, 4.83, 50.86], [2.48, 7.25, 50.71], [0.98, 6.12, 48.97], [3.97, 8.56, 48.8], [2.48, 7.45, 48.81], [0.98, 4.7, 47.92], [2.48, 4.74, 46.97], [2.48, 7.3, 46.93], [0.98, 7.33, 45.99], [2.48, 4.59, 45.1], [0.98, 3.48, 45.11], [3.97, 5.92, 44.93], [2.48, 4.76, 43.19], [2.48, 7.2, 43.01], [0.98, 6.09, 43.02], [2.48, 3.35, 42.13], [0.98, 3.38, 41.19], [0.98, 5.94, 41.15], [2.48, 5.98, 40.21], [0.98, 8.57, 39.32], [2.48, 7.46, 39.33], [2.48, 4.56, 39.15], [0.98, 3.43, 37.4], [3.97, 5.89, 37.24], [2.48, 4.77, 37.26], [0.99, 7.35, 36.36], [2.46, 7.38, 35.39], [2.48, 4.65, 35.4], [3.96, 4.7, 34.45], [2.53, 7.36, 33.49], [3.96, 6.13, 33.49], [3.99, 8.57, 33.47], [5.47, 2.16, 54.71], [5.47, 9.85, 54.69], [3.97, 8.67, 54.47], [5.47, 0.68, 53.78], [3.98, 0.7, 52.8], [3.97, 8.65, 52.65], [5.47, 8.68, 51.73], [3.97, 0.6, 50.9], [5.47, 10.16, 50.86], [5.47, 1.92, 50.71], [3.98, 0.78, 48.97], [0.98, 3.22, 48.8], [5.47, 2.11, 48.81], [3.98, 10.04, 47.92], [5.47, 10.07, 46.97], [5.47, 1.96, 46.93], [3.97, 2.0, 45.99], [5.47, 9.93, 45.1], [3.98, 8.82, 45.11], [0.98, 0.58, 44.93], [5.47, 10.1, 43.19], [5.47, 1.86, 43.01], [3.97, 0.76, 43.02], [5.47, 8.68, 42.13], [3.98, 8.72, 41.19], [3.97, 0.61, 41.15], [5.47, 0.64, 40.21], [3.98, 3.23, 39.32], [5.47, 2.12, 39.33], [5.47, 9.9, 39.15], [3.97, 8.77, 37.4], [0.98, 0.56, 37.24], [5.47, 10.11, 37.26], [3.98, 2.02, 36.36], [5.45, 2.05, 35.39], [5.47, 9.98, 35.4], [0.97, 10.03, 34.45], [5.53, 2.03, 33.49], [0.97, 0.8, 33.49], [1.0, 3.24, 33.47], [5.47, 7.5, 54.71], [5.47, 4.51, 54.69], [3.97, 3.33, 54.47], [5.47, 6.01, 53.78], [3.98, 6.03, 52.8], [3.97, 3.32, 52.65], [5.47, 3.34, 51.73], [3.97, 5.93, 50.9], [5.47, 4.83, 50.86], [5.47, 7.25, 50.71], [3.98, 6.12, 48.97], [0.98, 8.56, 48.8], [5.47, 7.45, 48.81], [3.98, 4.7, 47.92], [5.47, 4.74, 46.97], [5.47, 7.3, 46.93], [3.97, 7.33, 45.99], [5.47, 4.59, 45.1], [3.98, 3.48, 45.11], [0.98, 5.92, 44.93], [5.47, 4.76, 43.19], [5.47, 7.2, 43.01], [3.97, 6.09, 43.02], [5.47, 3.35, 42.13], [3.98, 3.38, 41.19], [3.97, 5.94, 41.15], [5.47, 5.98, 40.21], [3.98, 8.57, 39.32], [5.47, 7.46, 39.33], [5.47, 4.56, 39.15], [3.98, 3.44, 37.41], [0.98, 5.88, 37.27], [5.47, 4.77, 37.25], [3.97, 7.36, 36.32], [5.49, 7.36, 35.4], [5.47, 4.65, 35.37], [0.99, 4.67, 34.44], [5.42, 7.31, 33.51], [1.02, 6.09, 33.43], [0.93, 8.64, 33.37]], "relaxed_positions_A": [[1.85, 7.16, 6.73], [4.77, 8.3, 6.73], [4.21, 2.97, 6.73], [1.14, 1.83, 6.73], [0.17, 7.32, 7.42], [2.83, 1.99, 7.43], [3.13, 8.19, 7.75], [5.84, 2.86, 7.75], [2.96, 4.97, 8.72], [0.03, 10.3, 8.72], [1.29, 4.01, 8.96], [4.59, 4.04, 9.19], [4.39, 9.37, 9.19], [1.7, 9.34, 8.96], [3.1, 6.8, 9.26], [5.86, 1.47, 9.26], [0.05, 6.74, 9.34], [2.93, 1.4, 9.34], [4.52, 7.66, 10.45], [1.56, 7.6, 10.42], [0.0, 4.97, 10.34], [1.43, 2.26, 10.42], [4.45, 2.32, 10.45], [2.99, 10.3, 10.34], [0.02, 3.26, 11.5], [2.97, 8.6, 11.5], [2.96, 3.04, 11.67], [0.03, 8.38, 11.67], [4.6, 5.86, 11.67], [1.41, 5.85, 11.64], [1.58, 0.52, 11.64], [4.38, 0.53, 11.67], [2.99, 4.86, 12.37], [0.0, 10.2, 12.37], [0.0, 6.77, 12.93], [2.99, 1.43, 12.93], [0.0, 3.33, 13.48], [2.99, 8.67, 13.48], [4.39, 2.34, 14.19], [1.59, 2.34, 14.19], [1.4, 7.67, 14.19], [4.59, 7.67, 14.19], [0.0, 5.17, 14.2], [2.99, 10.51, 14.2], [2.99, 4.97, 14.35], [0.0, 10.3, 14.35], [1.5, 5.92, 15.46], [4.49, 5.92, 15.46], [2.99, 3.25, 15.46], [4.49, 0.58, 15.46], [1.5, 0.58, 15.46], [0.0, 8.59, 15.46], [2.99, 1.54, 16.56], [0.0, 6.87, 16.56], [0.0, 1.33, 16.71], [2.99, 6.67, 16.71], [1.59, 4.17, 16.72], [4.39, 4.17, 16.72], [4.59, 9.5, 16.72], [1.4, 9.5, 16.72], [0.0, 3.17, 17.43], [2.99, 8.51, 17.43], [2.99, 5.07, 17.99], [0.0, 10.41, 17.99], [2.99, 1.64, 18.54], [0.0, 6.98, 18.54], [1.4, 0.65, 19.25], [4.59, 0.65, 19.25], [4.39, 5.98, 19.25], [1.59, 5.98, 19.25], [2.99, 3.48, 19.26], [0.0, 8.82, 19.26], [0.0, 3.28, 19.41], [2.99, 8.61, 19.41], [4.49, 4.23, 20.52], [1.5, 4.23, 20.52], [0.0, 1.56, 20.52], [1.5, 9.56, 20.52], [4.49, 9.56, 20.52], [2.99, 6.9, 20.52], [0.0, 10.52, 21.62], [2.99, 5.18, 21.62], [2.99, 10.31, 21.77], [0.0, 4.98, 21.77], [4.59, 2.48, 21.78], [1.4, 2.48, 21.78], [1.59, 7.81, 21.78], [4.39, 7.81, 21.78], [2.99, 1.48, 22.5], [0.0, 6.82, 22.5], [0.0, 3.38, 23.05], [2.99, 8.72, 23.05], [0.0, 10.62, 23.6], [2.99, 5.29, 23.6], [4.39, 9.63, 24.31], [1.59, 9.63, 24.31], [1.4, 4.29, 24.31], [4.59, 4.29, 24.31], [0.0, 1.79, 24.32], [2.99, 7.13, 24.32], [2.99, 1.58, 24.47], [0.0, 6.92, 24.47], [1.5, 2.54, 25.58], [4.49, 2.54, 25.58], [2.99, 10.54, 25.58], [4.49, 7.87, 25.58], [1.5, 7.87, 25.58], [0.0, 5.21, 25.58], [2.99, 8.82, 26.62], [5.98, 3.49, 26.62], [5.96, 8.56, 26.8], [2.97, 3.22, 26.8], [1.62, 0.73, 26.86], [4.37, 0.78, 26.88], [4.61, 6.07, 26.86], [1.38, 6.12, 26.88], [5.98, 10.42, 27.16], [2.99, 5.08, 27.16], [2.97, 1.7, 28.26], [5.96, 7.04, 28.26], [3.02, 9.01, 28.58], [0.03, 3.67, 28.58], [1.29, 8.26, 29.23], [4.34, 7.74, 29.15], [4.28, 2.92, 29.23], [1.34, 2.41, 29.15], [3.16, 0.07, 29.51], [0.16, 5.41, 29.51], [5.93, 10.39, 30.83], [2.94, 5.05, 30.83], [4.12, 0.42, 31.24], [0.92, 1.4, 30.7], [0.82, 8.7, 31.14], [1.13, 5.75, 31.24], [3.92, 6.74, 30.7], [3.82, 3.36, 31.14], [5.57, 7.21, 31.63], [2.58, 1.88, 31.63], [2.38, 7.53, 31.62], [5.37, 2.19, 31.62], [2.48, 2.17, 54.71], [2.48, 9.86, 54.69], [0.98, 8.68, 54.47], [2.48, 0.68, 53.78], [0.98, 0.7, 52.79], [0.98, 8.66, 52.65], [2.48, 8.69, 51.72], [0.98, 0.6, 50.9], [2.48, 10.17, 50.86], [2.48, 1.92, 50.71], [0.98, 0.79, 48.97], [3.97, 3.23, 48.79], [2.48, 2.12, 48.8], [0.98, 10.05, 47.91], [2.48, 10.08, 46.97], [2.48, 1.97, 46.93], [0.98, 2.0, 45.99], [2.48, 9.93, 45.1], [0.98, 8.82, 45.11], [3.97, 0.59, 44.93], [2.48, 10.1, 43.19], [2.48, 1.87, 43.01], [0.98, 0.76, 43.02], [2.48, 8.69, 42.13], [0.98, 8.73, 41.19], [0.98, 0.61, 41.15], [2.48, 0.65, 40.2], [0.98, 3.24, 39.31], [2.48, 2.13, 39.32], [2.48, 9.91, 39.15], [0.98, 8.78, 37.4], [3.97, 0.56, 37.25], [2.48, 10.11, 37.24], [0.98, 2.03, 36.31], [2.5, 2.04, 35.38], [2.48, 10.0, 35.37], [3.98, 10.01, 34.44], [2.42, 1.99, 33.5], [4.02, 0.77, 33.42], [3.92, 3.32, 33.36], [2.48, 7.5, 54.71], [2.48, 4.52, 54.69], [0.98, 3.34, 54.47], [2.48, 6.02, 53.78], [0.98, 6.04, 52.79], [0.98, 3.32, 52.65], [2.48, 3.35, 51.72], [0.98, 5.94, 50.9], [2.48, 4.83, 50.86], [2.48, 7.26, 50.71], [0.98, 6.12, 48.97], [3.97, 8.56, 48.79], [2.48, 7.45, 48.8], [0.98, 4.71, 47.91], [2.48, 4.75, 46.97], [2.48, 7.3, 46.93], [0.98, 7.34, 45.99], [2.48, 4.6, 45.1], [0.98, 3.49, 45.11], [3.97, 5.93, 44.93], [2.48, 4.77, 43.19], [2.48, 7.21, 43.01], [0.98, 6.1, 43.02], [2.48, 3.35, 42.13], [0.98, 3.39, 41.19], [0.98, 5.95, 41.15], [2.48, 5.98, 40.2], [0.98, 8.58, 39.31], [2.48, 7.47, 39.32], [2.48, 4.57, 39.15], [0.98, 3.44, 37.39], [3.97, 5.9, 37.23], [2.48, 4.78, 37.25], [0.98, 7.36, 36.35], [2.46, 7.39, 35.38], [2.48, 4.66, 35.4], [3.96, 4.71, 34.44], [2.53, 7.37, 33.48], [3.97, 6.14, 33.48], [3.99, 8.59, 33.47], [5.47, 2.17, 54.71], [5.47, 9.86, 54.69], [3.97, 8.68, 54.47], [5.47, 0.68, 53.78], [3.97, 0.7, 52.79], [3.97, 8.66, 52.65], [5.47, 8.69, 51.72], [3.97, 0.6, 50.9], [5.47, 10.17, 50.86], [5.47, 1.92, 50.71], [3.97, 0.79, 48.97], [0.98, 3.23, 48.79], [5.47, 2.12, 48.8], [3.97, 10.05, 47.91], [5.47, 10.08, 46.97], [5.47, 1.97, 46.93], [3.97, 2.0, 45.99], [5.47, 9.93, 45.1], [3.97, 8.82, 45.11], [0.98, 0.59, 44.93], [5.47, 10.1, 43.19], [5.47, 1.87, 43.01], [3.97, 0.76, 43.02], [5.47, 8.69, 42.13], [3.97, 8.73, 41.19], [3.97, 0.61, 41.15], [5.47, 0.65, 40.2], [3.97, 3.24, 39.31], [5.47, 2.13, 39.32], [5.47, 9.91, 39.15], [3.97, 8.77, 37.39], [0.98, 0.56, 37.23], [5.47, 10.11, 37.25], [3.98, 2.03, 36.35], [5.45, 2.06, 35.38], [5.47, 9.99, 35.4], [0.97, 10.05, 34.44], [5.53, 2.04, 33.48], [0.97, 0.81, 33.48], [1.0, 3.25, 33.47], [5.47, 7.5, 54.71], [5.47, 4.52, 54.69], [3.97, 3.34, 54.47], [5.47, 6.02, 53.78], [3.97, 6.04, 52.79], [3.97, 3.32, 52.65], [5.47, 3.35, 51.72], [3.97, 5.94, 50.9], [5.47, 4.83, 50.86], [5.47, 7.26, 50.71], [3.97, 6.12, 48.97], [0.98, 8.56, 48.79], [5.47, 7.45, 48.8], [3.97, 4.71, 47.91], [5.47, 4.75, 46.97], [5.47, 7.3, 46.93], [3.97, 7.34, 45.99], [5.47, 4.6, 45.1], [3.97, 3.49, 45.11], [0.98, 5.93, 44.93], [5.47, 4.77, 43.19], [5.47, 7.21, 43.01], [3.97, 6.1, 43.02], [5.47, 3.35, 42.13], [3.97, 3.39, 41.19], [3.97, 5.95, 41.15], [5.47, 5.98, 40.2], [3.97, 8.58, 39.31], [5.47, 7.47, 39.32], [5.47, 4.57, 39.15], [3.98, 3.44, 37.4], [0.98, 5.89, 37.25], [5.47, 4.78, 37.24], [3.97, 7.37, 36.31], [5.49, 7.37, 35.38], [5.47, 4.66, 35.37], [0.99, 4.68, 34.43], [5.42, 7.33, 33.5], [1.02, 6.1, 33.42], [0.93, 8.65, 33.36]], "largest_force_eV_per_A": 0.07}, "notes_on_the_results": {"warnings": ["Zn₂SnO₄'s bare levels, and so the dipole, are those of its partly filled plane, and may be far from a real surface's. So may the line-up, where the crystals hardly bond.", "The joined cell has rearranged, moving an atom of O in Zn₂SnO₄ by 1.3 Å, and another search could end elsewhere.", "Alone, the slab of Zn₂SnO₄ has rearranged, moving an atom of O by 1.9 Å. Its bare levels are that slab's, and the work is measured against it.", "The comparison with measurements ranked the pairs of endings by their works of separation less the learned potential's costs of cutting their faces, and wasn't repeated with this ranking."]}, "run_times": ["structure search with the learned potential PET-MAD and D3 (300 atoms): 1,395 s on 16 vCPUs (Intel Xeon).", "r²SCAN+rVV10 potentials and edges of a bulk crystal in our DFT code, 2 runs (10 to 14 atoms): 5 to 10 s each on 16 vCPUs (AMD EPYC, Intel Xeon).", "HSE06 band edges of a bulk crystal in our DFT code, 2 runs (10 to 14 atoms): 15 to 27 s each on 16 vCPUs (AMD EPYC, Intel Xeon).", "r²SCAN+rVV10 relaxation of a slab in our DFT code, 7 runs (140 to 300 atoms): 159 to 1,960 s each on 16 vCPUs (AMD EPYC).", "r²SCAN+rVV10 single point of a slab in our DFT code, 7 runs (140 to 300 atoms): 55 to 514 s each on 16 vCPUs (AMD EPYC, Intel Xeon).", "r²SCAN+rVV10 single points of two or three slabs that differ in their far faces, for the ranking, in our DFT code, 2 runs (140 to 168 atoms): 221 to 241 s each on 16 vCPUs (Intel Xeon).", "HSE06 band edges of Zn₂SnO₄, at listed points and over the zone, in our DFT code (14 atoms): 13 s on 16 vCPUs (Intel Xeon).", "HSE06 band edges of Al₂O₃, at listed points and over the zone, in our DFT code (10 atoms): 12 s on 16 vCPUs (Intel Xeon)."]}